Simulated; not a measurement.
{"subject": "Diffusion of H as an interstitial along the (131) twin boundary of TiSi2 (C54)", "series": ["Interstitials diffusing along the (131) twin boundary of TiSi2 (C54), in which the moving element changes", "Diffusion of H as an interstitial along grain boundaries of TiSi2 (C54), in which the boundary changes"], "method": "Plane-wave PAW r²SCAN, at a cutoff of 510 eV, with no spin–orbit coupling, zero-point energy, tunnelling or entropy. The periodic cell has 144 sites and one defect, 8.3 Å from its images. Its size is fixed, as are the atoms at its second boundary, 13.7 Å away. The perfect crystal's cell has 96 sites, and meshes that are about as dense. A learned potential proposed the defect's forms and the hops between them, some of several atoms at once, within about 4.5 Å of the boundary. An optimiser of ours then relaxed on r²SCAN's forces the forms that might be lowest, and the forms and saddles of the lowest routes, aiming at 0.03 eV/Å, on 5 k-points and with a Gaussian smearing of 0.25 eV. Those runs had no spin. Hops in which atoms pass from site to site in a ring round the cell, or that take an antisite about half its width from the rest of the defect, were left out. Each relaxed hop was traced from end to end, in steps that move no atom by more than about 0.7 Å, so a short one may have no points but its ends and its top. No frequencies were calculated. Each energy is a single point on 27 k-points, with a search for lower electronic states, extrapolated from a smearing of 0.15 eV. There the program solves a few k-points and interpolates to the rest, and the search's trials take a coarser mesh. The other methods are such single points on r²SCAN's deciding structures, on 27 k-points, scaled to their own volume of TiSi2: PBEsol (480 eV, lengths × 0.996) and RPBE (480 eV, lengths × 1.0114). Lengths, charges and moments are r²SCAN's. A route is a chain of hops that carries H on without end, at least partly along the named direction, and its migration barrier is its highest point over that defect's lowest form. Each migration barrier counts from the lowest state in its own cell, so where the boundary binds the mover it can have a higher one than the crystal and still carry more.", "known_errors": "In random cases without a gap, a second search, twice as hard and on another potential, changed the easiest direction's value by 0.03 eV on average (2% of the mean value), and by over 0.1 eV in 4 of 32, and the other direction's by 0.02 eV on average (1% of the mean value), and by over 0.1 eV in 3 of 32. In tests, mostly of metals' grain boundaries, a new search in a cell of about twice the area changed the easiest direction's value by 0.15 eV on average (8% of the mean value), and by over 0.1 eV in 7 of 12, and the other direction's by 0.13 eV on average (6% of the mean value), and by over 0.1 eV in 3 of 11. One ordered boundary or interface at 0 K isn't a real one, which is more disordered and has many routes.", "lab_check": "Too few measurements could be compared to pass or fail our migration barriers in conducting compounds. The mean error of r²SCAN was 1.56 eV for 3 loosely measured activation energies of guests in films of TiN (205% of their size, with all of ours too high). Such measurements disagree widely, and a film may have open gaps between its grains.", "clean_boundary": {"method": "r²SCAN", "crystal": "C54", "disorientation_deg": 66.71, "energy_J_m2": 0.543, "excess_volume_A": -0.03, "work_of_separation_J_m2": 3.09, "roomiest_hole_radius_A": 1.89, "roomiest_hole_radius_in_the_bulk_A": 1.74, "repeat_in_coincidence_cells": 1, "found_by": "A search of 1,175 trials on interatomic potentials, ranked by the learned PET-MAD, varied the grains' slide, the boundary's number of atoms and its repeat, at the crystal's composition. r²SCAN relaxed the lowest candidates, and this is the lowest of those that ended soundly, or the simplest that ties with it."}, "in_the_perfect_crystal": [{"defect": "H as an interstitial", "searched": {"PET-MAD": {"starts": 29, "forms": 3, "paths": 83}, "r²SCAN": {"forms": 1, "paths": 2, "further_tops_looked_at": 7}}, "forms": [{"form": "A", "H": {"neighbours_A": {"Si": [1.79, 1.83], "Ti": [1.82, 1.85]}, "next_atom_beyond_those_A": 2.47, "Voronoi_volume_A3": 8.0, "Bader_charge_e": -0.68}, "over_the_lowest_form_eV": {"r²SCAN": 0.0}}], "main_hops": [{"hop": 1, "between_forms": ["A", "A"], "atoms_that_move_A": [["H", 1.82]], "H_at_the_top": {"neighbours_A": {"Si": [1.63], "Ti": [1.76, 1.77]}, "next_atom_beyond_those_A": 2.23, "Voronoi_volume_A3": 8.4, "Bader_charge_e": -0.74}, "top_over_its_two_ends_eV": {"r²SCAN": [0.19, 0.19]}, "top_over_the_lowest_form_eV": {"r²SCAN": 0.19}}, {"hop": 2, "between_forms": ["A", "A"], "atoms_that_move_A": [["H", 2.91]], "H_at_the_top": {"neighbours_A": {"Si": [1.67, 1.67], "Ti": [1.79]}, "next_atom_beyond_those_A": 2.38, "Voronoi_volume_A3": 8.5, "Bader_charge_e": -0.86}, "top_over_its_two_ends_eV": {"r²SCAN": [0.39, 0.39]}, "top_over_the_lowest_form_eV": {"r²SCAN": 0.39}}], "lowest_route_in_any_direction": {"hops_in_a_repeat": 4, "repeat_A": 4.75, "highest_hop": 2, "migration_barrier_eV": {"r²SCAN": 0.39, "PBEsol": 0.44, "RPBE": 0.38}}}], "at_the_boundary": [{"defect": "H as an interstitial", "searched": {"PET-MAD": {"starts": 224, "forms": 62, "paths": 597}, "r²SCAN": {"forms": 11, "paths": 11, "further_tops_looked_at": 42}}, "forms": [{"form": "A", "H": {"height_A": 0.26, "neighbours_A": {"Ti": [1.88, 1.88, 1.91], "Si": [2.03, 2.29, 2.36, 2.41]}, "next_atom_beyond_those_A": 3.04, "Voronoi_volume_A3": 8.3, "Bader_charge_e": -0.54}, "over_the_lowest_form_eV": {"r²SCAN": 0.0}}, {"form": "B", "H": {"height_A": 1.42, "neighbours_A": {"Si": [1.76, 1.95], "Ti": [1.83, 1.88]}, "next_atom_beyond_those_A": 2.74, "Voronoi_volume_A3": 9.2, "Bader_charge_e": -0.63}, "over_the_lowest_form_eV": {"r²SCAN": 0.19}}, {"form": "C", "H": {"height_A": 0.34, "neighbours_A": {"Si": [1.8, 1.8], "Ti": [1.92, 2.01]}, "next_atom_beyond_those_A": 2.36, "Voronoi_volume_A3": 8.9, "Bader_charge_e": -0.62}, "over_the_lowest_form_eV": {"r²SCAN": 0.26}}, {"form": "D", "H": {"height_A": 0.15, "neighbours_A": {"Si": [1.72, 1.86], "Ti": [1.85, 1.9]}, "next_atom_beyond_those_A": 2.41, "Voronoi_volume_A3": 8.4, "Bader_charge_e": -0.66}, "over_the_lowest_form_eV": {"r²SCAN": 0.33}}, {"form": "E", "H": {"height_A": 2.42, "neighbours_A": {"Ti": [1.81, 1.82], "Si": [1.82, 1.88]}, "next_atom_beyond_those_A": 2.68, "Voronoi_volume_A3": 8.9, "Bader_charge_e": -0.63}, "over_the_lowest_form_eV": {"r²SCAN": 0.35}}, {"form": "F", "H": {"height_A": 2.6, "neighbours_A": {"Si": [1.77, 1.82], "Ti": [1.84, 1.85]}, "next_atom_beyond_those_A": 2.47, "Voronoi_volume_A3": 8.0, "Bader_charge_e": -0.69}, "over_the_lowest_form_eV": {"r²SCAN": 0.37}}, {"form": "G", "H": {"height_A": 1.05, "neighbours_A": {"Si": [1.72, 1.81], "Ti": [1.82, 1.85]}, "next_atom_beyond_those_A": 2.53, "Voronoi_volume_A3": 8.4, "Bader_charge_e": -0.7}, "over_the_lowest_form_eV": {"r²SCAN": 0.44}}, {"form": "H", "H": {"height_A": 0.48, "neighbours_A": {"Si": [1.69, 1.77], "Ti": [1.94, 1.99]}, "next_atom_beyond_those_A": 2.66, "Voronoi_volume_A3": 8.8, "Bader_charge_e": -0.71}, "over_the_lowest_form_eV": {"r²SCAN": 0.51}}, {"form": "I", "H": {"height_A": 0.51, "neighbours_A": {"Si": [1.76, 1.83, 1.98], "Ti": [1.84]}, "next_atom_beyond_those_A": 2.52, "Voronoi_volume_A3": 8.9, "Bader_charge_e": -0.65}, "over_the_lowest_form_eV": {"r²SCAN": 0.64}}], "main_hops": [{"hop": 1, "between_forms": ["H", "C"], "atoms_that_move_A": [["H", 2.16]], "H_at_the_top": {"height_A": 0.3, "neighbours_A": {"Si": [1.72, 1.75], "Ti": [1.79]}, "next_atom_beyond_those_A": 2.24, "Voronoi_volume_A3": 9.0, "Bader_charge_e": -0.7}, "top_over_its_two_ends_eV": {"r²SCAN": [0.09, 0.34]}, "top_over_the_lowest_form_eV": {"r²SCAN": 0.6}}, {"hop": 2, "between_forms": ["G", "C"], "atoms_that_move_A": [["H", 1.44]], "H_at_the_top": {"height_A": 0.48, "neighbours_A": {"Si": [1.71, 1.81], "Ti": [1.8]}, "next_atom_beyond_those_A": 2.38, "Voronoi_volume_A3": 8.8, "Bader_charge_e": -0.66}, "top_over_its_two_ends_eV": {"r²SCAN": [0.18, 0.37]}, "top_over_the_lowest_form_eV": {"r²SCAN": 0.62}}, {"hop": 3, "between_forms": ["I", "C"], "atoms_that_move_A": [["H", 1.8]], "H_at_the_top": {"height_A": 0.66, "neighbours_A": {"Si": [1.68, 1.94], "Ti": [1.82]}, "next_atom_beyond_those_A": 2.2, "Voronoi_volume_A3": 9.1, "Bader_charge_e": -0.65}, "top_over_its_two_ends_eV": {"r²SCAN": [0.04, 0.43]}, "top_over_the_lowest_form_eV": {"r²SCAN": 0.69}}, {"hop": 4, "between_forms": ["A", "C"], "atoms_that_move_A": [["H", 2.12]], "H_at_the_top": {"height_A": 0.23, "neighbours_A": {"Si": [1.63, 1.84, 2.14], "Ti": [1.72]}, "next_atom_beyond_those_A": 2.61, "Voronoi_volume_A3": 8.6, "Bader_charge_e": -0.76}, "top_over_its_two_ends_eV": {"r²SCAN": [0.72, 0.47]}, "top_over_the_lowest_form_eV": {"r²SCAN": 0.72}}, {"hop": 5, "between_forms": ["B", "D"], "atoms_that_move_A": [["H", 1.85]], "H_at_the_top": {"height_A": 0.53, "neighbours_A": {"Si": [1.67, 1.78], "Ti": [1.79]}, "next_atom_beyond_those_A": 2.21, "Voronoi_volume_A3": 8.9, "Bader_charge_e": -0.69}, "top_over_its_two_ends_eV": {"r²SCAN": [0.57, 0.43]}, "top_over_the_lowest_form_eV": {"r²SCAN": 0.76}}, {"hop": 6, "between_forms": ["H", "I"], "atoms_that_move_A": [["H", 2.26]], "H_at_the_top": {"height_A": 0.87, "neighbours_A": {"Si": [1.59, 1.79], "Ti": [1.78]}, "next_atom_beyond_those_A": 2.44, "Voronoi_volume_A3": 9.3, "Bader_charge_e": -0.78}, "top_over_its_two_ends_eV": {"r²SCAN": [0.26, 0.12]}, "top_over_the_lowest_form_eV": {"r²SCAN": 0.77}}, {"hop": 7, "between_forms": ["E", "F"], "atoms_that_move_A": [["H", 2.22]], "H_at_the_top": {"height_A": 2.13, "neighbours_A": {"Si": [1.66, 1.72], "Ti": [1.8]}, "next_atom_beyond_those_A": 2.33, "Voronoi_volume_A3": 8.8, "Bader_charge_e": -0.8}, "top_over_its_two_ends_eV": {"r²SCAN": [0.43, 0.41]}, "top_over_the_lowest_form_eV": {"r²SCAN": 0.78}}], "lowest_route_along_[10-1]": {"hops_in_a_repeat": 3, "repeat_A": {"[10-1]": 4.88, "normal to [10-1]": 0.0}, "highest_hop": 6, "migration_barrier_eV": {"r²SCAN": 0.77, "PBEsol": 0.86, "RPBE": 0.72}}, "lowest_route_along_the_normal_to_[10-1]": {"hops_in_a_repeat": 8, "repeat_A": {"[10-1]": 3.51, "normal to [10-1]": 7.48}, "highest_hop": 7, "migration_barrier_eV": {"r²SCAN": 0.78, "PBEsol": 0.89, "RPBE": 0.77}}}], "result": {"in the perfect crystal": {"migration_barrier_eV": {"r²SCAN": 0.39, "PBEsol": 0.44, "RPBE": 0.38}}, "along [10-1]": {"migration_barrier_eV": {"r²SCAN": 0.77, "PBEsol": 0.86, "RPBE": 0.72}}, "along the normal to [10-1]": {"migration_barrier_eV": {"r²SCAN": 0.78, "PBEsol": 0.89, "RPBE": 0.77}}, "segregation_energy_eV_negative_if_bound": {"r²SCAN": -0.27, "PBEsol": -0.33, "RPBE": -0.28}, "easiest_top_over_the_lowest_state_in_the_perfect_crystal_eV": {"r²SCAN": 0.49, "PBEsol": 0.53, "RPBE": 0.45}, "easiest_direction_less_the_perfect_crystal_eV": {"r²SCAN": 0.38, "PBEsol": 0.42, "RPBE": 0.34}, "agreement": "The methods agree on the sign. In r²SCAN, PBEsol and RPBE the migration barrier is higher along the boundary. They span 0.08 eV, or 19% of the largest.", "with_the_segregation_energy_counted": {"about": "That difference plus the segregation energy is the change in the activation energy of the flux that this defect carries, while it's dilute and in equilibrium with the perfect crystal. A strongly bound one soon fills its sites, and then gains less. Another defect may carry more.", "easiest_direction_less_the_perfect_crystal_eV": {"r²SCAN": 0.1, "PBEsol": 0.09, "RPBE": 0.07}, "agreement": "The methods agree on the sign. In r²SCAN, PBEsol and RPBE that flux has a higher activation energy along the boundary. They span 0.03 eV, or 30% of the largest."}, "log10_rates": {"about": "The common logarithm of (kT/h) exp(−E/kT), per second, with that migration barrier as E. The prefactor is assumed, and entropies and correlation are left out, so it may be off by a few powers of ten. It's for a defect that is already there.", "at_100_C": {"easiest direction": {"r²SCAN": 2.5, "PBEsol": 1.3, "RPBE": 3.2, "spread": 1.9}, "perfect crystal": {"r²SCAN": 7.6, "PBEsol": 6.9, "RPBE": 7.8, "spread": 0.9}}, "at_400_C": {"easiest direction": {"r²SCAN": 7.4, "PBEsol": 6.7, "RPBE": 7.8, "spread": 1.1}, "perfect crystal": {"r²SCAN": 10.2, "PBEsol": 9.9, "RPBE": 10.3, "spread": 0.4}}}}, "structures": {"of": "H as an interstitial, at the boundary, relaxed in r²SCAN", "cell_A": [[6.2638, 7.4844, 0.0], [-3.5063, 7.4844, 0.0], [0.0, 0.0, 27.4326]], "boundary_at_z_A": 13.72, "symbols": "Si Ti Si Si Ti Si Si Ti Si Si Si Ti Si Ti Si Si Ti Si Si Ti Si Si Si Ti Ti Si Si Si Ti Si Si Ti Si Si Ti Si Si Ti Si Si Ti Si Ti Si Si Si Si Ti Si Ti Si Si Si Ti Si Ti Si Si Ti Si Ti Si Si Si Ti Si Si Ti Si Si Ti Si Si Ti Si Si Ti Si Ti Si Si Si Si Ti Ti Si Si Si Ti Si Si Ti Si Si Ti Si Si Ti Si Si Ti Si Ti Si Si Si Si Ti Si Ti Si Si Si Ti Si Ti Si Si Ti Si Ti Si Si Si Ti Si Si Ti Si Si Ti Si Si Ti Si Si Ti Si Ti Si Si Si Si Ti H", "lowest_form_A": [[5.22, 5.35, 0.4], [1.4, 2.96, 0.41], [2.6, 0.58, 0.45], [0.2, 0.77, 0.92], [2.74, 5.87, 0.96], [3.83, 3.39, 1.12], [1.33, 4.38, 25.55], [4.99, 6.91, 25.63], [2.51, 1.89, 25.68], [2.54, 6.44, 25.9], [4.92, 1.69, 26.01], [3.79, 4.06, 26.09], [6.6, 12.84, 0.4], [2.78, 10.45, 0.41], [3.98, 8.06, 0.45], [1.58, 8.26, 0.92], [4.12, 13.36, 0.96], [5.21, 10.88, 1.12], [2.71, 11.86, 25.55], [6.37, 14.4, 25.63], [3.89, 9.37, 25.68], [3.92, 13.92, 25.9], [6.3, 9.17, 26.01], [5.17, 11.55, 26.09], [5.13, 6.97, 2.62], [2.58, 1.95, 2.66], [1.45, 4.5, 2.73], [3.88, 4.83, 3.23], [5.03, 2.37, 3.23], [2.68, 7.37, 3.29], [1.42, 5.99, 4.96], [2.6, 3.52, 4.98], [3.77, 1.03, 5.0], [1.32, 1.37, 5.5], [3.86, 6.38, 5.53], [5.04, 3.9, 5.56], [3.76, 2.5, 7.2], [0.06, 0.03, 7.26], [2.6, 5.04, 7.29], [5.03, 5.38, 7.79], [1.32, 2.9, 7.82], [2.5, 0.42, 7.85], [3.76, 4.03, 9.51], [2.6, 6.51, 9.52], [4.91, 1.54, 9.53], [2.46, 1.89, 10.05], [1.33, 4.42, 10.11], [5.04, 6.89, 10.14], [4.96, 3.1, 11.69], [1.26, 0.57, 11.91], [3.75, 5.62, 11.96], [3.71, 1.02, 12.17], [1.33, 5.81, 12.29], [2.5, 3.43, 12.38], [1.06, 2.13, 14.13], [4.85, 4.5, 14.12], [3.66, 6.92, 14.17], [6.06, 6.71, 14.63], [3.53, 1.6, 14.7], [2.4, 4.12, 14.88], [1.13, 0.51, 16.34], [3.68, 5.54, 16.4], [4.82, 2.98, 16.46], [2.38, 2.65, 16.96], [1.23, 5.11, 16.97], [3.58, 0.11, 17.03], [4.85, 1.49, 18.69], [3.67, 3.97, 18.71], [2.5, 6.45, 18.74], [4.94, 6.11, 19.23], [2.4, 1.1, 19.26], [1.23, 3.58, 19.3], [2.5, 4.99, 20.94], [6.21, 7.46, 20.98], [3.67, 2.45, 21.02], [1.23, 2.1, 21.52], [4.95, 4.59, 21.55], [3.77, 7.07, 21.59], [2.5, 3.46, 23.25], [3.66, 0.98, 23.25], [1.35, 5.94, 23.28], [3.8, 5.59, 23.78], [4.94, 3.07, 23.84], [1.23, 0.6, 23.87], [6.51, 14.46, 2.62], [3.96, 9.43, 2.66], [2.83, 11.98, 2.73], [5.26, 12.31, 3.23], [6.41, 9.86, 3.23], [4.06, 14.85, 3.29], [2.8, 13.48, 4.96], [3.97, 11.0, 4.99], [5.15, 8.52, 5.01], [2.7, 8.85, 5.5], [5.24, 13.87, 5.53], [6.42, 11.38, 5.56], [5.14, 9.98, 7.21], [1.43, 7.51, 7.26], [3.98, 12.52, 7.29], [6.41, 12.87, 7.79], [2.7, 10.38, 7.82], [3.87, 7.9, 7.86], [5.14, 11.52, 9.52], [3.98, 14.01, 9.52], [6.29, 9.03, 9.55], [3.84, 9.39, 10.05], [2.71, 11.93, 10.08], [6.42, 14.36, 10.14], [6.32, 10.59, 11.83], [2.63, 8.08, 11.91], [5.13, 13.08, 11.96], [5.09, 8.54, 12.18], [2.71, 13.28, 12.28], [3.84, 10.91, 12.37], [2.46, 9.57, 14.16], [6.24, 12.0, 14.12], [5.04, 14.39, 14.16], [7.44, 14.18, 14.67], [4.92, 9.09, 14.69], [3.81, 11.56, 14.84], [2.51, 7.99, 16.36], [5.06, 13.02, 16.38], [6.2, 10.47, 16.46], [3.76, 10.14, 16.95], [2.62, 12.59, 16.95], [4.96, 7.6, 17.02], [6.23, 8.98, 18.69], [5.05, 11.45, 18.71], [3.87, 13.93, 18.73], [6.32, 13.6, 19.23], [3.79, 8.59, 19.26], [2.6, 11.07, 19.29], [3.88, 12.47, 20.93], [7.59, 14.94, 20.99], [5.05, 9.93, 21.02], [2.61, 9.59, 21.52], [6.33, 12.07, 21.55], [5.15, 14.55, 21.59], [3.88, 10.94, 23.25], [5.04, 8.46, 23.25], [2.73, 13.43, 23.28], [5.18, 13.07, 23.78], [6.32, 10.56, 23.84], [2.6, 8.09, 23.87], [0.47, 10.46, 13.46]], "top_of_the_easiest_route_A": [[5.22, 5.35, 0.4], [1.4, 2.96, 0.41], [2.6, 0.58, 0.45], [0.2, 0.77, 0.92], [2.74, 5.87, 0.96], [3.83, 3.39, 1.12], [1.33, 4.38, 25.55], [4.99, 6.91, 25.63], [2.51, 1.89, 25.68], [2.54, 6.44, 25.9], [4.92, 1.69, 26.01], [3.79, 4.06, 26.09], [6.6, 12.84, 0.4], [2.78, 10.45, 0.41], [3.98, 8.06, 0.45], [1.58, 8.26, 0.92], [4.12, 13.36, 0.96], [5.21, 10.88, 1.12], [2.71, 11.86, 25.55], [6.37, 14.4, 25.63], [3.89, 9.37, 25.68], [3.92, 13.92, 25.9], [6.3, 9.17, 26.01], [5.17, 11.55, 26.09], [5.13, 6.97, 2.62], [2.58, 1.94, 2.66], [1.45, 4.5, 2.73], [3.89, 4.83, 3.22], [5.03, 2.37, 3.23], [2.69, 7.37, 3.29], [1.42, 5.99, 4.96], [2.6, 3.52, 4.98], [3.78, 1.03, 5.0], [1.33, 1.37, 5.49], [3.86, 6.38, 5.53], [5.04, 3.9, 5.56], [3.77, 2.5, 7.2], [0.06, 0.02, 7.25], [2.6, 5.04, 7.29], [5.04, 5.38, 7.79], [1.32, 2.9, 7.81], [2.5, 0.42, 7.84], [3.77, 4.04, 9.52], [2.61, 6.51, 9.52], [4.93, 1.55, 9.55], [2.47, 1.9, 10.02], [1.33, 4.41, 10.1], [5.05, 6.89, 10.14], [4.95, 3.14, 11.82], [1.28, 0.57, 11.86], [3.76, 5.61, 11.96], [3.75, 1.12, 12.15], [1.33, 5.8, 12.28], [2.48, 3.43, 12.37], [1.04, 2.11, 14.12], [4.86, 4.53, 14.13], [3.68, 6.92, 14.17], [6.05, 6.71, 14.68], [3.54, 1.63, 14.7], [2.43, 4.09, 14.84], [1.12, 0.52, 16.39], [3.68, 5.54, 16.38], [4.82, 2.99, 16.46], [2.38, 2.66, 16.95], [1.24, 5.11, 16.96], [3.58, 0.12, 17.03], [4.84, 1.5, 18.69], [3.66, 3.97, 18.71], [2.49, 6.45, 18.74], [4.93, 6.12, 19.24], [2.4, 1.1, 19.26], [1.22, 3.58, 19.3], [2.5, 4.99, 20.94], [6.21, 7.46, 20.99], [3.66, 2.45, 21.02], [1.23, 2.1, 21.52], [4.94, 4.59, 21.56], [3.77, 7.07, 21.59], [2.5, 3.46, 23.25], [3.66, 0.98, 23.25], [1.35, 5.95, 23.28], [3.8, 5.59, 23.78], [4.94, 3.07, 23.84], [1.23, 0.6, 23.87], [6.51, 14.46, 2.62], [3.96, 9.43, 2.66], [2.83, 11.98, 2.73], [5.26, 12.31, 3.22], [6.41, 9.86, 3.23], [4.06, 14.85, 3.29], [2.8, 13.47, 4.96], [3.98, 11.0, 4.98], [5.15, 8.52, 5.0], [2.71, 8.85, 5.5], [5.24, 13.87, 5.52], [6.42, 11.38, 5.56], [5.15, 9.98, 7.2], [1.44, 7.51, 7.26], [3.98, 12.52, 7.28], [6.42, 12.87, 7.78], [2.7, 10.38, 7.82], [3.88, 7.9, 7.86], [5.15, 11.5, 9.49], [3.99, 13.99, 9.49], [6.3, 9.02, 9.53], [3.85, 9.38, 10.06], [2.72, 11.9, 10.1], [6.43, 14.38, 10.13], [6.33, 10.56, 11.81], [2.66, 8.06, 11.91], [5.16, 12.94, 11.78], [5.12, 8.53, 12.21], [2.72, 13.28, 12.28], [3.87, 10.91, 12.38], [2.42, 9.62, 14.12], [6.24, 12.0, 14.13], [5.06, 14.38, 14.43], [7.46, 14.21, 14.61], [4.89, 9.11, 14.71], [3.82, 11.59, 14.85], [2.5, 8.0, 16.34], [5.06, 12.97, 16.48], [6.19, 10.46, 16.47], [3.76, 10.14, 16.96], [2.6, 12.6, 16.97], [4.94, 7.6, 17.03], [6.22, 8.98, 18.7], [5.04, 11.45, 18.73], [3.86, 13.93, 18.75], [6.31, 13.6, 19.24], [3.78, 8.59, 19.27], [2.6, 11.07, 19.3], [3.88, 12.47, 20.94], [7.59, 14.94, 20.99], [5.04, 9.93, 21.03], [2.61, 9.59, 21.52], [6.32, 12.07, 21.56], [5.15, 14.55, 21.59], [3.88, 10.94, 23.25], [5.04, 8.46, 23.25], [2.73, 13.43, 23.28], [5.18, 13.07, 23.78], [6.32, 10.56, 23.84], [2.6, 8.09, 23.87], [2.18, -0.6, 12.85]]}, "run_times": ["search for forms and paths on the learned potential PET-MAD (145 atoms): 8,090 s on 16 vCPUs (AMD EPYC).", "r²SCAN relaxations of forms, paths and saddles in the DFT code, 41 runs (97 to 145 atoms): 69 to 6,765 s each on 8 vCPUs (AMD EPYC, Intel Xeon).", "search for forms and paths on the learned potential PET-MAD, 13 runs (97 to 145 atoms): 3 to 2,578 s each on 8 vCPUs (AMD EPYC, Intel Xeon).", "r²SCAN single point, with a search for lower electronic states, in the DFT code, 17 runs (144 to 145 atoms): 35 to 43 s each on one H100.", "PBEsol stresses of the perfect crystal, for its lattice, in the DFT code (6 atoms): 76 s on 16 vCPUs (AMD EPYC).", "PBEsol single point, with a search for lower electronic states, in the DFT code, 5 runs (144 to 145 atoms): 20 to 28 s each on one H100.", "RPBE stresses of the perfect crystal, for its lattice, in the DFT code (6 atoms): 59 s on 16 vCPUs (AMD EPYC).", "RPBE single point, with a search for lower electronic states, in the DFT code, 5 runs (144 to 145 atoms): 22 to 33 s each on one H100.", "r²SCAN single point, with a search for lower electronic states, in the DFT code, 4 runs (96 to 97 atoms): 359 to 779 s each on 8 vCPUs (AMD EPYC, Intel Xeon).", "PBEsol single point, with a search for lower electronic states, in the DFT code, 3 runs (96 to 97 atoms): 237 to 788 s each on 8 vCPUs (AMD EPYC, AMD EPYC 9755, Intel Xeon).", "RPBE single point, with a search for lower electronic states, in the DFT code, 3 runs (96 to 97 atoms): 202 to 385 s each on 8 vCPUs (AMD EPYC, Intel Xeon)."]}